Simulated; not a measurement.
{"property": "local vibrational modes of a defect", "host": "4H-SiC", "formula": "SiC", "defect": "S on a site of C paired with Ti on a site of Si", "symbol": "S_C–Ti_Si", "charge": "0", "space_group_of_the_host": "P6_3mc", "series": ["Local modes of S on a site of C paired with another defect, in 4H-SiC", "Local modes of S_C–Ti_Si in 4H-SiC, by charge", "Local modes of S_C–Ti_Si(0) across hosts"], "method": "Every value is calculated by DFT, and not measured, in the plane-wave PAW program VASP 6.6.1, and is in the meta-GGA r²SCAN unless it's under another method's name. The cell has 96 sites, on the lattice of r²SCAN in our DFT code, with one mean-value k-point, a cutoff of 500 eV and the PAW files C_GW_new, S_GW, Si and Ti_sv_GW. Each run began with a rough one in PBEsol. The form and spin that it starts from were the lowest at this charge in HSE06, in a search of many sites, shapes and spins in our DFT code, on an earlier build, in which this charge is stable for some Fermi levels. That leaves out states whose carrier spreads into the host's bands. Such a search misses a lower form in about 4% of cases. r²SCAN relaxed that start, and moved the light atom (S#1) by ±0.02 Å along three axes. The other force constants began as the perfect supercell's in r²SCAN, with guessed springs for new bonds. Those that a local mode needs were then calculated, by further moves along it, until at least 95% of it lay along calculated moves. That analysis is by our own code. To compare methods, the screened hybrid HSE06 and the GGAs PBEsol and RPBE were each set to relax the defect in that cell, and to move one light atom there along its stiffest axis. All keep that one lattice. Each method's own would change its values. There is no dispersion term, spin–orbit coupling, temperature or zero-point expansion of the lattice.", "lab_check": "For modes of heavier atoms, r²SCAN passed a check against 45 measured lines in semiconductors, with none in an oxide. It found no mode for one. Its harmonic values of the rest were 2.0% off on average and 9% at worst, and its changes between defects in one host were 8% off, with the right sign in 269 of the 270 that were over 3%. HSE06 was about 2% off, and PBEsol and RPBE 3 to 4% too low. Over both H and heavier atoms, 45 isotope shifts were 4.6% off. Most of the measured lines were read in abstracts, reviews and tables, and no mode in a gap of the host's bands was among them.", "known_error": "In 95 defects in oxides, nitrides and other crystals with wide gaps, a cell of about twice this size changed local modes by 0.5% on average and 2.6% at most, but for one that relaxed otherwise. A 2×2×2 k-mesh changed those of about 120 defects by 0.2% on average and 3% at most. Harder PAW files at 950 eV changed 115 defects' modes by 0.5% on average and 7% at most. Moving every atom changed three defects' by at most 0.2%. A mode near a band's edge can count as local in one cell and not in another, and one can be missed if it's weakly localised, above all in a gap, or if it lies mostly on a displaced neighbour. Under 1,000 cm⁻¹ HSE06's values, which come from its forces, are now and then rough. ", "definitions": "A local mode here lies outside the perfect crystal's phonon bands (over 1% above their top, or in a gap and 2.5% clear of them), and has at least 30% of its kinetic energy on the light atoms and their neighbours. The defect's other atoms may have modes of their own, which are given apart, and only where they were calculated and lie over 2% above the bands. The point group is that of the atoms within about 3 Å of the defect, to 0.05 Å. Modes that it makes degenerate are given as one, at their mean, since the cell's shape and its k-points can split them, and can lower the point group too. Wavenumbers are harmonic unless they're called anharmonic, and are for each element's commonest isotope. Whether a mode shows in infrared absorption or Raman scattering isn't calculated. A light atom's force constants and own wavenumbers are with every other atom held, along its three principal axes, and aren't lines of a spectrum. Its quartiles are those of the wavenumbers among which its kinetic energy along that axis is shared once all atoms move. Inside the host's bands these are rough, since they rest mostly on the perfect crystal's force constants, and are no sharp lines. A small v is a vacancy.", "structure_in_r²SCAN": {"shape": "One S lies on a 4-fold site of C, with 3 Si at 2.16 to 2.17 Å and 1 Ti at 2.31 Å. One Ti lies 0.58 Å from a 4-fold site of Si, with 4 C at 2.04 to 2.47 Å and 1 S at 2.31 Å. Those two atoms are 2.31 Å apart.", "point_group": "C3v", "atoms_Å": {"S#1": "0.000 0.000 0.000", "Si#2": "-0.001 1.983 0.857", "Si#3": "-1.721 -0.993 0.854", "Si#4": "1.723 -0.996 0.856", "Ti#5": "-0.005 -0.001 -2.307"}, "largest_force_left_eV/Å": 0.008}, "electrons_in_r²SCAN": {"net_spin_μB": 2, "moments_in_the_atoms'_spheres_μB": {"Ti#5": 0.92}, "least_gap_within_one_spin_at_the_k_point_eV": 0.49, "energies_of_other_net_spins_above_it_unrelaxed_eV": {"0 μB, with every electron paired (opposed spins weren't tried, and may lie lower)": 0.46, "4 μB": 2.67}}, "top_of_the_host's_phonon_bands_in_r²SCAN": "956 cm⁻¹, from the force constants of a perfect cell of 160 sites. Those lack the long-range field of the longest longitudinal optical waves, which may lie higher, or in a gap. Without that field a gap among the optical bands can also close, and a mode in it then isn't listed.", "local_modes": "In r²SCAN none was found about S#1, whose motion is shared among the host's own modes, or only weakly localised.", "light_atoms_in_r²SCAN": [{"atom": "S#1", "neighbours_Å": {"Si#2": 2.16, "Si#3": 2.163, "Si#4": 2.166, "Ti#5": 2.307}, "principal_axes": [{"axis": "0.18 0.98 0.11", "force_constant_eV/Å²": 19.9, "own_wavenumber_cm⁻¹": 412, "quartiles_cm⁻¹": [260, 360, 520]}, {"axis": "-0.98 0.17 0.12", "force_constant_eV/Å²": 19.5, "own_wavenumber_cm⁻¹": 407, "quartiles_cm⁻¹": [270, 360, 520]}, {"axis": "-0.09 0.13 -0.99", "force_constant_eV/Å²": 18.3, "own_wavenumber_cm⁻¹": 395, "quartiles_cm⁻¹": [260, 380, 450]}]}], "own_wavenumber_of_S#1_along_its_stiffest_axis": {"by_method_cm⁻¹": {"r²SCAN": 412, "HSE06": 414, "PBEsol": 394, "RPBE": 402, "r²SCAN with harder PAW files at 950 eV": 410}, "methods'_range_as_%_of_their_mean": 5.1}, "bonds_by_method_Å": {"mean from S#1 to Si#2, Si#3 and Si#4": {"r²SCAN": 2.163, "HSE06": 2.162, "PBEsol": 2.177, "RPBE": 2.171, "r²SCAN with harder PAW files at 950 eV": 2.164}}, "host_crystal": {"primitive_cell_Å": ["3.0779 0.0000 0.0000", "-1.5390 2.6655 0.0000", "0.0000 0.0000 10.0772"], "supercell_matrices": {"96 sites": [[4, 2, 0], [-2, 2, 0], [1, 2, 1]]}}, "run_times": ["r²SCAN relaxation, force constants and local modes, in VASP, in the small cell (96 atoms): 1,024 s on 16 vCPUs (Intel Xeon).", "HSE06 relaxation and displacements, in VASP, in the small cell (96 atoms): 4,277 s on 32 vCPUs (AMD EPYC).", "PBEsol relaxation and displacements, in VASP, in the small cell (96 atoms): 626 s on 16 vCPUs (Intel Xeon).", "RPBE relaxation and displacements, in VASP, in the small cell (96 atoms): 459 s on 16 vCPUs (Intel Xeon).", "r²SCAN relaxation and displacements, in VASP, in the small cell, with harder PAW files at 950 eV (96 atoms): 6,280 s on 16 vCPUs (AMD EPYC).", "r²SCAN single point at another spin, in VASP, in the small cell, 2 runs (96 atoms): 83 to 118 s each on 16 vCPUs (AMD EPYC)."]}